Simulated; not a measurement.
{"material": "I-42d MgGeAs₂(001) on P4/nmm SrTiN₂(001)", "family": "junctions of semiconductors and insulators", "design": {"substrate": "SrTiN2", "film": "MgGeAs2", "fit": 1}, "method": "One abrupt interface between two stoichiometric slabs in vacuum, at 0 K, with the film strained to the substrate. Indices are on the axes of each space group's standard setting. Each crystal was relaxed beforehand in r²SCAN+rVV10 in VASP. The learned potential PET-MAD ranked its faces and endings, and with D3 chose the arrangement, and but for magnetic metals and some other magnets set the film's thinning and inner displacements and each slab's far face, which DFT holds as they are. r²SCAN+rVV10 in our DFT code (PAW, 480 eV, dipole correction) relaxed up to 6 Å on each side of the interface, and the same atoms of each slab alone, for up to three pairs of endings. The values are those of the pair with the highest work of separation less the cost of its two cuts, which is the potential's less what the bare slabs gain in DFT. Band edges are those of the unstrained bulk crystals in HSE06, plus any spin–orbit shift from r²SCAN in VASP, lined up by the atoms' potentials in each slab's middle, and followed to the interface along any field there.", "check_against_measurements": {"summary": "The valence offsets were compared with published measurements on 103 pairs, whatever face was measured, and the conduction offsets on 40, many of them derived from measured gaps. They were 0.91 and 0.93 eV off (root mean square). Half of the valence offsets were within 0.38 eV, but 19 missed by over 1 eV, and the worst by 3.9 eV. Sorted afterwards, those with a face that is said to be made neutral by a partly filled plane, or with a warning of a field, did no better than predicting no change, and those with a gap of over 6 eV were about 1.2 eV off. The work and the dipole are unchecked. About a fifth of the library was added after this comparison: most of its magnets, ordered alloys and semimetals, every crystal of over 24 atoms, and those with Pr, Nd or a noble gas.", "properties": {"valence offset": {"bar": "missed, with a mean error in a change of 0.92 eV, against a bar of 0.35 and 1.76 for predicting no change", "least_change_taken_as_resolved": "0.95 eV"}, "conduction offset": {"bar": "missed, with a mean error in a change of 0.70 eV, against a bar of 0.35 and 1.42 for predicting no change", "least_change_taken_as_resolved": "0.95 eV"}}}, "known_limit": "Our DFT code often warns that a k-mesh, which is shifted off Γ, lacks the crystal's symmetry. For 107 bulk crystals with that warning, the HSE06 gaps were within 0.1 eV of VASP's. Its effect on the slabs is untested.", "warnings": ["Nothing tests how far the two crystals would react in time, or whether this interface could be grown. Other faces, endings or oxygen contents can give very different values."], "caution": "Some of these results are doubtful; see the notes after them.", "substrate": {"formula": "SrTiN2", "space_group": "P4/nmm", "lattice_lengths_A": [3.877, 3.877, 7.692], "face": "(001)", "cells_in_the_ending": 1, "outer_planes_before_relaxing": "SrN, Ti at 1.9 Å, N₂ at 2.6 Å", "on_the_relaxed_bare_face": "each element's outermost atom lies at a depth of 0.0 Å for Sr, 0.1 Å for N and 1.9 Å for Ti", "hse06_gap_eV": 1.92, "r2scan_rvv10_gap_without_spin_orbit_coupling_eV": 1.15, "spin_orbit_coupling_included": true, "bare_ionisation_energy_eV": 3.2, "bare_electron_affinity_eV": 1.29}, "film": {"formula": "MgGeAs2", "space_group": "I-42d", "lattice_lengths_A": [5.944, 5.944, 11.071], "face": "(001)", "cells_in_the_ending": 1, "outer_planes_before_relaxing": "As, MgGe at 1.4 Å, As₂ at 2.8 Å (the cut goes through a plane of As₂, and leaves it partly filled, with As)", "on_the_relaxed_bare_face": "each element's outermost atom lies at a depth of 0.0 Å for As, 0.3 Å for Ge and 1.3 Å for Mg", "note": "The lattice lengths are the unstrained crystal's, and the bare levels the strained film's.", "hse06_gap_eV": 1.51, "r2scan_rvv10_gap_without_spin_orbit_coupling_eV": 1.25, "spin_orbit_coupling_included": true, "bare_ionisation_energy_eV": 5.21, "bare_electron_affinity_eV": 3.7}, "fit": "2 cells of MgGeAs₂(001) on 5 of SrTiN₂(001), with [110] along [120], in 75.2 Å² and 184 atoms; the film is strained by +3.1% and +3.1% in the plane and −4.5% along its normal", "values": {"valence_offset_eV": 0.41, "conduction_offset_eV": 0.01, "work_of_separation_J_per_m2": 1.13, "shortest_distance_across_A": 1.91, "interface_dipole_eV": 2.42, "alignment": "between types I and II, as the two conduction edges are nearly level"}, "standard_errors": {}, "definitions": {"valence_offset_eV": "The film's valence edge less the substrate's.", "conduction_offset_eV": "The film's conduction edge less the substrate's.", "work_of_separation_J_per_m2": "The energy to part the interface into two relaxed slabs, with the film still strained.", "shortest_distance_across_A": "The shortest distance between an atom of the substrate and one of the film.", "interface_dipole_eV": "How far joining raises the film's levels against the substrate's, from where a common vacuum level puts them."}, "search": ["the learned potential PET-MAD, with D3's dispersion, relaxed 32 placings, and has a work of separation of 0.92 J/m² for this one", "SrTiN₂ ends, before relaxing and in one cell of its face, in SrN, Ti at 1.9 Å, N₂ at 2.6 Å", "MgGeAs₂ ends, before relaxing and in one cell of its face, in As, MgGe at 1.4 Å, As₂ at 2.8 Å (the cut goes through a plane of As₂, and leaves it partly filled, with As)"], "other_endings": [], "bonding": "shortest distance across 1.91 Å (As–N, the film's atom first); contacts within 1.17 times their covalent radii and 0.7 Å of both atoms' shortest: As–N 2.7 per nm² at 1.91–1.92 Å, Mg–N 1.3 per nm² at 2.16 Å, Ge–Sr 2.7 per nm² at 3.18–3.47 Å, As–Sr 1.3 per nm² at 3.58 Å", "structure": {"cell_A": [[3.877, 7.754, 0.0], [-7.754, 3.877, 0.0], [0.0, 0.0, 57.6]], "symbols": "Sr N Ti N N Ti N Sr Sr N Ti N N Ti N Sr Sr N Ti N N Ti N Sr Sr N Ti N N Ti N Sr Sr N Ti N N Ti N Sr Sr N Ti N N Ti N Sr Sr N Ti N N Ti N Sr Sr N Ti N N Ti N Sr Sr N Ti N N Ti N Sr Sr N Ti N N Ti N Sr Sr N Ti N N Ti N Sr Sr N Ti N N Ti N Sr Sr N Ti N N Ti N Sr Sr N Ti N N Ti N Sr Sr N Ti N N Ti N Sr As Mg Ge As As Mg Ge As As Mg Ge As As Mg Ge As As Mg Ge As As Mg Ge As As Mg Ge As As Mg Ge As As Mg Ge As As Mg Ge As As Mg Ge As As Mg Ge As As Mg Ge As As Mg Ge As As Mg Ge As As Mg Ge As", "substrate_atoms": 120, "positions_from_the_learned_potential_A": [[-3.87, 5.82, 7.08], [-1.93, 3.88, 7.23], [-1.94, 3.88, 9.05], [-3.88, 3.88, 9.71], [-1.94, 5.82, 9.71], [-3.88, 5.82, 10.37], [-3.88, 5.82, 12.2], [-1.94, 3.88, 12.3], [-3.88, 5.82, 14.79], [-1.94, 3.88, 14.9], [-1.94, 3.88, 16.73], [-3.88, 3.88, 17.39], [-1.94, 5.82, 17.39], [-3.88, 5.82, 18.06], [-3.88, 5.82, 19.89], [-1.94, 3.88, 19.99], [-3.88, 5.82, 22.48], [-1.94, 3.88, 22.59], [-1.93, 3.87, 24.4], [-3.88, 3.89, 24.98], [-1.97, 5.83, 24.95], [-3.86, 5.79, 25.7], [-3.85, 5.69, 27.52], [-1.88, 3.86, 28.19], [-3.87, 9.7, 7.08], [-1.93, 7.75, 7.23], [-1.94, 7.76, 9.05], [-3.88, 7.76, 9.71], [-1.94, 9.7, 9.71], [-3.88, 9.69, 10.37], [-3.88, 9.69, 12.2], [-1.94, 7.75, 12.3], [-3.88, 9.69, 14.79], [-1.94, 7.75, 14.9], [-1.94, 7.75, 16.73], [-3.88, 7.75, 17.39], [-1.94, 9.69, 17.39], [-3.88, 9.69, 18.06], [-3.88, 9.69, 19.89], [-1.94, 7.75, 19.99], [-3.88, 9.69, 22.48], [-1.94, 7.75, 22.59], [-1.94, 7.78, 24.42], [-3.87, 7.76, 25.15], [-1.96, 9.71, 25.14], [-3.87, 9.72, 25.85], [-3.8, 9.72, 27.71], [-1.72, 7.82, 27.7], [0.01, 1.94, 7.08], [-5.81, 3.88, 7.23], [-5.81, 3.88, 9.05], [-0.0, 0.0, 9.71], [-5.82, 5.82, 9.71], [-0.0, 1.94, 10.37], [-0.0, 1.94, 12.2], [-5.82, 3.88, 12.3], [-0.0, 1.94, 14.79], [-5.82, 3.88, 14.9], [-5.82, 3.88, 16.73], [0.0, 0.0, 17.39], [-5.82, 5.82, 17.39], [-0.0, 1.94, 18.06], [-0.0, 1.94, 19.89], [-5.82, 3.88, 19.99], [-0.0, 1.94, 22.48], [-5.82, 3.88, 22.59], [-5.82, 3.87, 24.43], [-3.89, 11.61, 25.09], [-5.8, 5.81, 25.07], [-0.04, 1.92, 25.74], [-0.06, 1.95, 27.53], [-5.86, 3.95, 28.0], [0.01, 5.82, 7.08], [-5.81, 7.75, 7.23], [-5.81, 7.76, 9.05], [-0.0, 3.88, 9.71], [1.93, 5.82, 9.71], [-0.0, 5.82, 10.37], [-0.0, 5.82, 12.2], [1.94, 3.88, 12.3], [-0.0, 5.82, 14.79], [1.94, 3.88, 14.9], [1.94, 3.88, 16.73], [-0.0, 3.88, 17.39], [1.94, 5.82, 17.39], [-0.0, 5.82, 18.06], [-0.0, 5.82, 19.89], [1.94, 3.88, 19.99], [-0.0, 5.82, 22.48], [1.94, 3.88, 22.59], [1.94, 3.88, 24.43], [0.01, 3.87, 25.02], [1.96, 5.81, 25.13], [-0.03, 5.82, 25.68], [-0.15, 5.8, 27.43], [1.69, 3.94, 27.69], [-3.87, 1.94, 7.08], [1.94, 7.75, 7.23], [1.94, 7.76, 9.05], [-0.0, 7.76, 9.71], [-1.94, 1.94, 9.71], [-3.88, 1.94, 10.37], [-0.0, 9.69, 12.2], [1.94, 7.75, 12.3], [-0.0, 9.69, 14.79], [1.94, 7.75, 14.9], [1.94, 7.75, 16.73], [-0.0, 7.75, 17.39], [-1.94, 1.94, 17.39], [-0.0, 9.69, 18.06], [-0.0, 9.69, 19.89], [1.94, 7.75, 19.99], [-0.0, 9.69, 22.48], [1.94, 7.75, 22.59], [1.93, 7.75, 24.44], [-0.02, 7.78, 25.05], [-1.93, 1.93, 24.99], [-3.83, 1.99, 25.74], [-3.79, 2.02, 27.53], [1.9, 7.83, 28.12], [-0.86, 8.27, 50.52], [-0.6, 1.1, 49.14], [1.0, 4.01, 48.88], [-2.69, 1.84, 47.74], [-0.74, 5.35, 47.83], [0.26, 7.44, 46.47], [-3.65, 9.43, 46.4], [2.33, 6.55, 45.1], [-1.86, 8.38, 45.1], [1.21, 4.55, 43.77], [-0.73, 0.68, 43.78], [-0.79, 5.68, 42.46], [-2.62, 1.49, 42.46], [-3.64, 9.4, 41.13], [0.24, 7.46, 41.14], [-1.54, 8.48, 39.81], [2.02, 6.44, 39.81], [-0.73, 0.68, 38.49], [1.21, 4.56, 38.49], [-2.73, 1.81, 37.17], [-0.68, 5.37, 37.17], [0.24, 7.46, 35.85], [-3.64, 9.4, 35.85], [2.37, 6.53, 34.48], [-1.83, 8.46, 34.66], [1.29, 4.62, 33.01], [-0.69, 0.53, 32.95], [-0.84, 5.96, 32.45], [-2.47, 1.34, 31.46], [-3.99, 9.31, 29.81], [-0.22, 7.29, 30.56], [1.27, 5.34, 30.4], [1.08, 2.45, 50.52], [-2.54, 6.91, 49.14], [-0.94, 9.82, 48.88], [-4.63, 7.65, 47.74], [-6.56, 3.42, 47.83], [-5.56, 5.5, 46.47], [-1.71, 3.61, 46.4], [-3.48, 4.61, 45.1], [0.08, 2.57, 45.1], [-4.61, 2.62, 43.77], [-2.67, 6.5, 43.78], [-6.6, 3.75, 42.46], [-4.55, 7.31, 42.46], [-1.7, 3.59, 41.13], [-5.58, 5.53, 41.14], [0.39, 2.67, 39.81], [-3.8, 4.5, 39.81], [-2.67, 6.49, 38.49], [-4.61, 2.62, 38.49], [-4.66, 7.62, 37.17], [-6.49, 3.43, 37.17], [-5.58, 5.53, 35.85], [-1.7, 3.59, 35.85], [-3.55, 4.46, 34.54], [0.05, 2.54, 34.32], [-0.88, 10.04, 32.75], [-2.82, 6.6, 33.56], [-6.65, 3.55, 31.34], [-4.54, 7.09, 32.04], [-1.99, 3.68, 32.41], [-4.42, 4.8, 31.19], [-3.86, 6.3, 29.3]], "relaxed_positions_A": [[-3.87, 5.82, 7.08], [-1.93, 3.88, 7.23], [-1.94, 3.88, 9.05], [-3.88, 3.88, 9.71], [-1.94, 5.82, 9.71], [-3.88, 5.82, 10.37], [-3.88, 5.82, 12.2], [-1.94, 3.88, 12.3], [-3.88, 5.82, 14.79], [-1.94, 3.88, 14.9], [-1.94, 3.88, 16.73], [-3.88, 3.88, 17.39], [-1.94, 5.82, 17.39], [-3.88, 5.82, 18.06], [-3.88, 5.82, 19.89], [-1.94, 3.88, 19.99], [-3.88, 5.82, 22.48], [-1.94, 3.88, 22.59], [-1.91, 3.88, 24.41], [-3.86, 3.89, 24.97], [-1.92, 5.83, 25.06], [-3.85, 5.78, 25.69], [-3.88, 5.68, 27.51], [-1.91, 3.86, 28.02], [-3.87, 9.7, 7.08], [-1.93, 7.75, 7.23], [-1.94, 7.76, 9.05], [-3.88, 7.76, 9.71], [-1.94, 9.7, 9.71], [-3.88, 9.69, 10.37], [-3.88, 9.69, 12.2], [-1.94, 7.75, 12.3], [-3.88, 9.69, 14.79], [-1.94, 7.75, 14.9], [-1.94, 7.75, 16.73], [-3.88, 7.75, 17.39], [-1.94, 9.69, 17.39], [-3.88, 9.69, 18.06], [-3.88, 9.69, 19.89], [-1.94, 7.75, 19.99], [-3.88, 9.69, 22.48], [-1.94, 7.75, 22.59], [-1.94, 7.76, 24.42], [-3.88, 7.75, 25.13], [-1.95, 9.69, 25.15], [-3.87, 9.71, 25.83], [-3.84, 9.7, 27.7], [-1.76, 7.87, 27.66], [0.01, 1.94, 7.08], [-5.81, 3.88, 7.23], [-5.81, 3.88, 9.05], [-0.0, 0.0, 9.71], [-5.82, 5.82, 9.71], [-0.0, 1.94, 10.37], [0.0, 1.94, 12.2], [-5.82, 3.88, 12.3], [0.0, 1.94, 14.79], [-5.82, 3.88, 14.9], [-5.82, 3.88, 16.73], [0.0, 0.0, 17.39], [-5.82, 5.82, 17.39], [0.0, 1.94, 18.06], [0.0, 1.94, 19.89], [-5.82, 3.88, 19.99], [0.0, 1.94, 22.48], [-5.82, 3.88, 22.59], [-5.82, 3.87, 24.42], [-3.88, 11.6, 25.08], [-5.8, 5.81, 25.05], [-0.02, 1.91, 25.72], [-0.03, 1.93, 27.51], [-5.85, 3.9, 28.0], [0.01, 5.82, 7.08], [-5.81, 7.75, 7.23], [-5.81, 7.76, 9.05], [-0.0, 3.88, 9.71], [1.93, 5.82, 9.71], [-0.0, 5.82, 10.37], [0.0, 5.82, 12.2], [1.94, 3.88, 12.3], [0.0, 5.82, 14.79], [1.94, 3.88, 14.9], [1.94, 3.88, 16.73], [0.0, 3.88, 17.39], [1.94, 5.82, 17.39], [0.0, 5.82, 18.06], [0.0, 5.82, 19.89], [1.94, 3.88, 19.99], [0.0, 5.82, 22.48], [1.94, 3.88, 22.59], [1.95, 3.87, 24.4], [0.03, 3.89, 25.08], [1.95, 5.81, 25.07], [0.05, 5.84, 25.73], [0.09, 5.86, 27.57], [1.86, 3.74, 27.51], [-3.87, 1.94, 7.08], [1.94, 7.75, 7.23], [1.94, 7.76, 9.05], [-0.0, 7.76, 9.71], [-1.94, 1.94, 9.71], [-3.88, 1.94, 10.37], [0.0, 9.69, 12.2], [1.94, 7.75, 12.3], [0.0, 9.69, 14.79], [1.94, 7.75, 14.9], [1.94, 7.75, 16.73], [0.0, 7.75, 17.39], [-1.94, 1.94, 17.39], [0.0, 9.69, 18.06], [0.0, 9.69, 19.89], [1.94, 7.75, 19.99], [0.0, 9.69, 22.48], [1.94, 7.75, 22.59], [1.94, 7.75, 24.42], [-0.0, 7.76, 25.07], [-1.92, 1.94, 25.0], [-3.84, 1.98, 25.73], [-3.81, 2.01, 27.53], [1.97, 7.97, 28.06], [-1.0, 8.19, 50.57], [-0.73, 1.02, 49.2], [0.87, 3.93, 48.93], [-2.83, 1.76, 47.79], [-0.87, 5.28, 47.88], [0.13, 7.36, 46.52], [-3.78, 9.35, 46.45], [2.2, 6.47, 45.15], [-1.99, 8.3, 45.15], [1.07, 4.48, 43.82], [-0.87, 0.6, 43.83], [-0.92, 5.61, 42.51], [-2.75, 1.41, 42.51], [-3.77, 9.32, 41.18], [0.1, 7.39, 41.19], [-1.68, 8.41, 39.86], [1.88, 6.36, 39.86], [-0.86, 0.6, 38.54], [1.07, 4.48, 38.54], [-2.86, 1.73, 37.22], [-0.81, 5.29, 37.22], [0.11, 7.39, 35.9], [-3.77, 9.32, 35.9], [2.21, 6.46, 34.54], [-1.94, 8.41, 34.69], [1.13, 4.4, 33.33], [-0.92, 0.5, 33.01], [-0.87, 5.81, 32.34], [-2.73, 1.3, 31.52], [-4.23, 9.21, 29.77], [-0.67, 7.5, 30.62], [0.46, 5.57, 29.43], [0.94, 2.37, 50.57], [-2.67, 6.83, 49.2], [-1.07, 9.75, 48.93], [-4.77, 7.57, 47.79], [-6.69, 3.34, 47.88], [-5.69, 5.42, 46.52], [-1.84, 3.53, 46.45], [-3.62, 4.53, 45.15], [-0.06, 2.49, 45.15], [-4.74, 2.54, 43.82], [-2.8, 6.42, 43.83], [-6.74, 3.67, 42.51], [-4.69, 7.23, 42.51], [-1.83, 3.51, 41.18], [-5.71, 5.45, 41.19], [0.26, 2.59, 39.86], [-3.93, 4.43, 39.86], [-2.8, 6.41, 38.54], [-4.74, 2.54, 38.54], [-4.8, 7.54, 37.22], [-6.63, 3.35, 37.22], [-5.71, 5.45, 35.9], [-1.84, 3.51, 35.9], [-3.65, 4.44, 34.53], [-0.1, 2.39, 34.47], [-1.11, 10.09, 32.83], [-2.85, 6.55, 33.51], [-6.92, 3.52, 31.4], [-4.62, 7.22, 32.01], [-2.42, 3.79, 32.1], [-4.74, 4.91, 31.13], [-3.85, 6.34, 29.3]], "largest_force_eV_per_A": 0.069}, "notes_on_the_results": {"warnings": ["MgGeAs₂'s bare levels, and so the dipole, are those of its partly filled plane, and may be far from a real surface's. So may the line-up, where the crystals hardly bond.", "The joined cell has rearranged, moving an atom of As in MgGeAs₂ by 1.9 Å, and another search could end elsewhere.", "Alone, the slab of MgGeAs₂ has rearranged, moving an atom of As by 3.1 Å. Its bare levels are that slab's, and the work is measured against it."]}, "run_times": ["structure search with the learned potential PET-MAD and D3 (184 atoms): 247 s on 16 vCPUs (Intel Xeon).", "r²SCAN+rVV10 potentials and edges of a bulk crystal in our DFT code, 2 runs (8 atoms): 6 to 14 s each on 16 vCPUs (AMD EPYC).", "HSE06 band edges of a bulk crystal in our DFT code, 2 runs (8 atoms): 4 to 21 s each on 16 vCPUs (AMD EPYC).", "r²SCAN+rVV10 relaxation of a slab in our DFT code, 3 runs (64 to 184 atoms): 74 to 1,318 s each on 16 vCPUs (AMD EPYC, Intel Xeon).", "r²SCAN+rVV10 single point of a slab in our DFT code (184 atoms): 777 s on 60 vCPUs (Intel Xeon).", "r²SCAN+rVV10 single point of a slab in our DFT code, 2 runs (64 to 120 atoms): 109 to 148 s each on 16 vCPUs (AMD EPYC, Intel Xeon)."]}